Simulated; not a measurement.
{"series": "Single impacts of He on bare W(100), along the normal, aimed at point 5 of an evenly scattered sequence", "what_changes": "the impact's energy", "about": "These values are gathered from the members' own records, and the series may have further members that aren't given here. A pair of members is compared in the methods that have both. The methods disagree on it if two put it in opposite orders, each by more than any stated margin, and it's otherwise too close to tell if one is within that margin. Signs are counted likewise. A percentage is null where the mean size is within the margin. Agreement between methods doesn't show that they're right.", "quantities": [{"quantity": "the share of its energy that the projectile takes away, in %", "methods_and_checks": ["Each value is from one trajectory of a neutral atom into a slab at rest, by Born–Oppenheimer dynamics in VASP in the functional that is named. In r²SCAN this method passed our check against measured scattering and trapping of noble gases on Pt and W, which doesn't test damage or sputtering. The periodic cells are small, which can change what leaves and the damage. Such cells were tested against much larger ones with Ar, on a learned potential. Where either cell lost an atom off its top, both lost as many in about 70%. The counts of broken bonds differed by 28% of their mean. Bonds are judged by distance."], "members": [{"member": "8 eV", "note": "In r²SCAN: The He is reflected, and keeps 7.10 eV (88.8% of its energy). Nothing else leaves within 109 fs. No bond is left broken or new.", "r²SCAN": 88.8}, {"member": "15 eV", "note": "In r²SCAN: The He is reflected, and keeps 9.58 eV (63.9% of its energy). Nothing else leaves within 145 fs. Its own record lists a doubt.", "r²SCAN": 63.9}, {"member": "25 eV", "note": "In r²SCAN: The He hasn't left by the end, when it's 3.5 Å beneath the host's top, with 0.4 eV of kinetic energy. Once relaxed it lies 2.2 Å beneath the host's top, 1.75 Å from the nearest W. Nothing leaves within 400 fs. Once relaxed, atoms of the slab that have moved by over 1 Å: none. The furthest move is 0.88 Å. Bonds between its remaining atoms that are broken: 1 W–W. New ones: none. Its own record lists a doubt."}]}, {"quantity": "the projectile's greatest depth beneath the host's highest atom, in Å", "methods_and_checks": ["Each value is from one trajectory of a neutral atom into a slab at rest, by Born–Oppenheimer dynamics in VASP in the functional that is named. In r²SCAN this method passed our check against measured scattering and trapping of noble gases on Pt and W, which doesn't test damage or sputtering."], "members": [{"member": "8 eV", "r²SCAN": -0.5}, {"member": "15 eV", "note": "Its own record lists a doubt.", "r²SCAN": 0.66}, {"member": "25 eV", "note": "Its own record lists a doubt.", "r²SCAN": 8.5}]}, {"quantity": "the greatest kinetic energy of any of the slab's atoms, in eV", "methods_and_checks": ["Each value is from one trajectory of a neutral atom into a slab at rest, by Born–Oppenheimer dynamics in VASP in the functional that is named. In r²SCAN this method passed our check against measured scattering and trapping of noble gases on Pt and W, which doesn't test damage or sputtering."], "members": [{"member": "8 eV", "r²SCAN": 0.47}, {"member": "15 eV", "note": "Its own record lists a doubt.", "r²SCAN": 2.12}, {"member": "25 eV", "note": "Its own record lists a doubt.", "r²SCAN": 1.71}]}, {"quantity": "the potential energy at the step with the greatest force on the projectile, in eV", "methods_and_checks": ["Single points in VASP on structures from one r²SCAN trajectory for each member, counted from the slab at rest and the projectile far away. All the methods share those structures, and what an impact leaves is partly chance, so their agreement doesn't make a jump between members a trend. No such energy has been checked against a measurement."], "members": [{"member": "8 eV", "r²SCAN": 6.92, "r²SCAN+rVV10": 6.87, "PBEsol": 6.52, "RPBE": 7.34}, {"member": "15 eV", "note": "Its own record lists a doubt.", "r²SCAN": 11.69, "r²SCAN+rVV10": 11.63, "PBEsol": 11.2, "RPBE": 12.18}, {"member": "25 eV", "note": "Its own record lists a doubt.", "r²SCAN": 22.2, "r²SCAN+rVV10": 22.15, "PBEsol": 21.53, "RPBE": 22.56}], "agreement": {"margin": 0.2, "all methods": {"on_each_member's_sign": {"agree": 3, "disagree": 0}, "on_each_pair's_order": {"agree": 3, "disagree": 0}}, "r²SCAN+rVV10 against r²SCAN": {"on_each_member's_sign": {"agree": 3, "disagree": 0}, "on_each_pair's_order": {"agree": 3, "disagree": 0}, "mean_difference": -0.0533, "mean_absolute_difference_as_percent_of_the_mean_size": 0.4, "mean_absolute_difference_in_changes_between_members_as_percent_of_their_mean_size": 0.1}, "PBEsol against r²SCAN": {"on_each_member's_sign": {"agree": 3, "disagree": 0}, "on_each_pair's_order": {"agree": 3, "disagree": 0}, "mean_difference": -0.52, "mean_absolute_difference_as_percent_of_the_mean_size": 3.8, "mean_absolute_difference_in_changes_between_members_as_percent_of_their_mean_size": 1.8}, "RPBE against r²SCAN": {"on_each_member's_sign": {"agree": 3, "disagree": 0}, "on_each_pair's_order": {"agree": 3, "disagree": 0}, "mean_difference": 0.423, "mean_absolute_difference_as_percent_of_the_mean_size": 3.1, "mean_absolute_difference_in_changes_between_members_as_percent_of_their_mean_size": 0.9}}}]}